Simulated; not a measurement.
{"series": "Pairs of a vacancy of O with a defect on a site of La in hexagonal La2O3, at the charge 0", "what_changes": "the partner", "about": "These values are gathered from the members' own records, and the series may have further members that aren't given here. A pair of members is compared in the methods that have both. The methods disagree on it if two put it in opposite orders, each by more than any stated margin, and it's otherwise too close to tell if one is within that margin. Signs are counted likewise. A percentage is null where the mean size is within the margin. Agreement between methods doesn't show that they're right.", "quantities": [{"quantity": "the relaxation volume, in Å³", "methods_and_checks": ["Plane-wave PAW DFT, from supercells' stresses, with each method on its own lattice. Against measurements, and as a share of their mean size, HSE06 missed the volumes of 12 dopants in Si, Ge, GaAs and diamond by 20% on average, the pressure shifts of 16 levels in Si, Ge, GaAs and InP by 19%, and the traceless dipoles of 6 defects in Si and diamond by 26%, with every clear sign right. Most of those levels' shifts are largely the band's own. No other host was checked, and so no oxide or nitride."], "members": [{"member": "Al on a site of La", "HSE06": -0.8, "DD-r²SCAN": -1.9, "r²SCAN": -1.9}, {"member": "Sr on a site of La", "HSE06": 5.9, "DD-r²SCAN": 5.1, "r²SCAN": 5.0}, {"member": "Y on a site of La", "HSE06": 0.5, "DD-r²SCAN": 0.1, "r²SCAN": -0.3}], "agreement": {"margin": 0.7, "all methods": {"on_each_member's_sign": {"agree": 2, "disagree": 0, "too_close_to_tell": 1}, "on_each_pair's_order": {"agree": 3, "disagree": 0}}, "DD-r²SCAN against HSE06": {"on_each_member's_sign": {"agree": 2, "disagree": 0, "too_close_to_tell": 1}, "on_each_pair's_order": {"agree": 3, "disagree": 0}, "mean_difference": -0.767, "mean_absolute_difference_as_percent_of_the_mean_size": 31.9, "mean_absolute_difference_in_changes_between_members_as_percent_of_their_mean_size": 10.4}, "r²SCAN against HSE06": {"on_each_member's_sign": {"agree": 2, "disagree": 0, "too_close_to_tell": 1}, "on_each_pair's_order": {"agree": 3, "disagree": 0}, "mean_difference": -0.933, "mean_absolute_difference_as_percent_of_the_mean_size": 38.9, "mean_absolute_difference_in_changes_between_members_as_percent_of_their_mean_size": 4.5}}}]}